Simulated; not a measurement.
{"formula": "Ba2Ti7O16", "space_group": "R-3", "property": "surface energy and band edges", "of": {"face": "(1 0 -1 4)", "termination": "half a plane of O, with half a plane of O at 1.08 Å, Ti at 1.17 Å, half a plane of O at 1.57 Å, Ba at 1.97 Å, 2 O at 2.26 Å, half a plane of O at 2.58 Å and Ti at 2.68 Å beneath it as cut"}, "method": {"name": "r²SCAN on a slab", "program": "dft"}, "notes": ["The cut isn't flat, but goes round some atoms.", "The cut breaks 14.7 Ba–O (2.60 to 2.64 Å) and 14.7 Ti–O (1.99 to 2.17 Å) bonds per nm², for the two new faces together.", "The slab is bare and stoichiometric. A learned potential (PET-OMat) chose its cut and starting positions, from which r²SCAN relaxed it, with its middle held.", "The remaining notes are on the crystal's structure and ground state.", "The gap in r²SCAN is typically 20 to 30% too narrow, by our tests."], "caution": "Some of these results are doubtful; see the notes after them.", "structure": {"cell": {"a": 6.168, "c": 25.366}, "sites": [["Ba", "6c", 0, 0, 0.3337], ["Ti", "3a", 0, 0, 0], ["Ti", "18f", 0.0021, 0.3681, 0.8818], ["O", "6c", 0, 0, 0.2301], ["O", "6c", 0, 0, 0.436], ["O", "18f", 0.0057, 0.2589, 0.9526], ["O", "18f", 0.0161, 0.2803, 0.138]], "relaxed_in": "r²SCAN", "starting_structure": "a guess, made by putting other elements into a known structure and scaling its cell", "slab": {"atoms": 125, "thickness_A": 20.4, "surface_cell": {"a": 6.17, "b": 11.06, "gamma": 90.0}}}, "values": {"surface_energy_J_per_m2": null, "ionisation_energy_eV": null, "electron_affinity_eV": null}, "ground_state": {"method": "r²SCAN", "program": "dft", "energy_above_hull_meV_per_atom": 146, "magnetic_order": "none"}, "notes_on_the_results": {"notes": ["More than 3.5 Å below the face, neighbouring atoms move 0.8 Å against each other as the slab relaxes, so it may no longer be a piece of this crystal. So its figures are unreliable, and none is given as a value."], "on_the_method": {"known_error": "None applies, since it gives no value."}}, "run_times": {"this_property": ["The learned potential PET-OMat, first guess at the structure, which DFT may not use (25 atoms): 9 s on 4 vCPUs (AMD EPYC).", "The learned potential PET-OMat, screening and relaxations of candidate slabs, 5 runs: from 10 s (at most 128 atoms) to 16 min (at most 128 atoms, 13 faces) on 16 vCPUs, summing to 30 min.", "r²SCAN relaxation in a fixed cell, 10 runs (cell with vacuum): from 52 s (75 atoms, 6 k-points, 9 steps) to 2.6 min (225 atoms, 2 k-points, 11 steps) on 16 vCPUs, summing to 16 min.", "r²SCAN single point, 13 runs: from 14 s (25 atoms, 54 k-points) to 3.2 min (225 atoms, 6 k-points, cell with vacuum) on 16 vCPUs, summing to 15 min.", "r²SCAN single point (25 atoms, 48 k-points): 24 s on 4 vCPUs (AMD EPYC).", "r²SCAN single point with band energies, 5 runs (cell with vacuum): from 1.8 min (125 atoms, 8 k-points, bands at 17 k-points) to 6.0 min (225 atoms, 6 k-points, bands at 14 k-points) on 16 vCPUs (AMD EPYC), summing to 18 min.", "r²SCAN single point with band energies (25 atoms, 32 k-points, bands at 1 k-point): 11 s on 4 vCPUs (AMD EPYC).", "HSE06 single point with band energies (25 atoms, 32 k-points, bands at 3 k-points): 33 s on 16 vCPUs (AMD EPYC).", "HSE06 single point (100 atoms, 4 k-points, cell with vacuum): 3.2 min on 16 vCPUs (AMD EPYC).", "Together these used 22 vCPU-hours.", "These runs were for 5 cuts of its faces together."]}}